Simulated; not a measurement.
{"formula": "Sr10Si6F", "space_group": "I-42m", "property": "orbital make-up of the electronic states", "method": {"name": "r²SCAN, with Löwdin's projections of the states", "program": "our DFT code", "known_error": "In our tests on 61 crystals, our DFT code and VASP agreed within 0.05 eV on a centre and 1 point on a share nine times in ten, but another choice of orbitals often changes a share by 10 to 60% of itself, and typically moves a centre by 0.1 eV, or by 0.3 for an early metal's d and 0.7 for a metal's p."}, "notes": ["Our DFT code projects the states on free atoms' orbitals, made orthogonal by Löwdin's method, and our own script averages over energy, so counts and shares are approximate.", "A shell's centre is the mean energy of the middle 80% of its filled states, over all its element's atoms, and its marks are the means around their 10% and 90% points. Its count includes its share of the bonds, so a formally empty shell has one too.", "What a shell has below the lowest energy that is counted, as in the 2s bands of N, O and F, is left out, so its count can be short.", "Energies are from the Fermi level, and states are counted down to −12 eV. A shell may have gaps between its marks, so its centre is a mean and needn't be a level. Weight in a distant band can pull a mark far out, and the centre too.", "Densities of states are of both spins, and are converged to about 5%, except beside narrow peaks and in dips. Those at the Fermi level are averaged over about 0.1 eV, so beside a steep edge they take in its tail.", "The rest of the states lies in shells that aren't named, such as most elements' outer s, or in no orbital, as between the atoms. Most metals' empty p shells aren't projected on, so their neighbours' counts and shares take in part of that weight.", "The empty d shell of Sr is projected on for the shares, and not for the counts.", "The d shell of Sr is wide enough to take in part of the neighbours' states, so its weight at the Fermi level can be too high."], "caution": "The crystal's structure or ground state is in some doubt; see the notes after the results.", "values": {"filled_shells": {"Si 3p": {"electrons_per_atom": 4.1, "centre_eV": -1.21, "lower_mark_eV": -2.8, "upper_mark_eV": -0.2}, "F 2p": {"electrons_per_atom": 5.8, "centre_eV": -6.91, "lower_mark_eV": -7.0, "upper_mark_eV": -6.8}}, "states_at_the_fermi_level_per_eV_per_atom": 0.4, "mean_states_per_eV_per_atom_in_ranges_from_the_fermi_level": {"−1.5 to 0 eV": 0.8, "−0.3 to 0 eV": 0.93, "0 to 0.3 eV": 0.22, "0 to 1.5 eV": 0.25}, "shares_at_the_fermi_level_percent": {"Si 3p": 55, "Sr 4d": 40, "the rest": 5}, "states_at_the_fermi_level_per_eV_per_atom_of_its_element": {"Sr 4d": 0.28, "Si 3p": 0.63, "F 2p": 0.006}}, "structure": {"cell": {"a": 8.056, "c": 15.779}, "sites": [["Sr", "4d", 0, 0.5, 0.25], ["Sr", "8i", 0.1691, 0.1691, 0.1004], ["Sr", "8i", 0.18, 0.18, 0.3905], ["Si", "4c", 0, 0.5, 0], ["Si", "8i", 0.1065, 0.1065, 0.7488], ["F", "2a", 0, 0, 0]], "relaxed_in": "r²SCAN", "starting_structure": "a guess, made by putting other elements into another crystal's structure, and relaxing or resizing it with learned potentials"}, "ground_state": {"method": "r²SCAN", "program": "our DFT code", "energy_above_hull_meV_per_atom": 4, "magnetic_order": "ferromagnetic", "kind_of_order_is_decided_in_this_method": false}, "notes_on_the_results": {"notes": ["Within 1.5 eV of the Fermi level the density of states, per eV and atom and averaged over about 0.1 eV, is highest (1.13) at −1.05 eV. It stays above half of that from −1.28 to −0.58 eV. Within 1.5 eV of the Fermi level it is lowest (0.054) at +1.10 eV.", "The remaining notes are on the crystal's structure and ground state.", "The magnetic order is undecided, since a rougher run with opposed spins, which are slight within the atomic spheres, ended near or below parallel spins and wasn't followed up. DFT often gives a metal weak moments that the real one lacks, so this one's may not be real."]}, "run_times": {"this_property": ["Our DFT code, r²SCAN single point with density of states, 6 runs (17 atoms, 9×9×9 k-mesh for the density of states, spin-polarised): from 2.4 min (5×5×5 k-mesh) to 6.7 min (8×8×8 k-mesh) on 16 vCPUs (AMD EPYC), summing to 28 min.", "Of these, the runs added for the analysis of the shells (methods run: r²SCAN) used 3.8 vCPU-hours.", "Of these, the runs added for the analysis of the Fermi level (methods run: r²SCAN) used 3.6 vCPU-hours.", "A calculation may also rest on runs that weren't added for it."]}}